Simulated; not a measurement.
{"formula": "La3InCrS7", "space_group": "P1", "property": "Bader charges", "method": {"name": "r²SCAN, with Bader's analysis of the density", "program": "our DFT code", "known_error": "In our tests on over 100 crystals, our DFT code's and VASP's mean charges of an element differed by 0.01 e in the median, and by about 0.3 e at most, in perchlorates, where our DFT code's match a calculation with all the electrons."}, "notes": ["Sites are numbered by element in the order of the structure's list, and are given only where an element's atoms differ by 0.05 e or more.", "A Bader charge is not an oxidation state: in a salt it's usually smaller, and in an alloy it also counts how the atoms share the space.", "Our own script averages the atoms' charges, and gives any maximum of the density on a bond between two like atoms of a non-metal or metalloid to those atoms.", "The remaining notes are on the crystal's structure and ground state.", "r²SCAN can choose the wrong magnetic order, or give one to a crystal that really has none."], "caution": "The crystal's structure or ground state is in some doubt; see the notes after the results.", "values": {"mean_charges_e": {"La": 1.95, "In": 1.32, "Cr": 1.19, "S": -1.2}, "charges_of_unlike_sites_e": {"S1": -1.28, "S2": -1.26, "S3": -1.27, "S4": -1.14, "S5": -1.14, "S6": -1.14, "S7": -1.15, "S8": -1.28, "S9": -1.26, "S10": -1.26, "S11": -1.13, "S12": -1.14, "S13": -1.14, "S14": -1.15}, "mean_basin_volumes_Å3": {"La": 21.0, "Cr": 11.2, "In": 17.4, "S": 27.8}}, "structure": {"cell": {"a": 6.327, "b": 10.187, "c": 10.208, "alpha": 119.58, "beta": 90.19, "gamma": 90.57}, "sites": [["La", "1a", 0, 0, 0], ["La", "1a", 0.0028, 0.0783, 0.4801], ["La", "1a", 0.0058, 0.6021, 0.0857], ["La", "1a", 0.4981, 0.4555, 0.7099], ["La", "1a", 0.5025, 0.8539, 0.6276], ["La", "1a", 0.5109, 0.3742, 0.2306], ["In", "1a", 0.4293, 0.8951, 0.186], ["In", "1a", 0.9302, 0.5648, 0.5232], ["Cr", "1a", 0.3081, 0.2293, 0.8611], ["Cr", "1a", 0.8068, 0.2321, 0.8585], ["S", "1a", 0.0279, 0.3207, 0.0904], ["S", "1a", 0.0678, 0.3574, 0.7673], ["S", "1a", 0.0908, 0.9976, 0.7207], ["S", "1a", 0.2594, 0.7423, 0.9376], ["S", "1a", 0.2633, 0.1437, 0.2819], ["S", "1a", 0.2631, 0.8019, 0.343], ["S", "1a", 0.3097, 0.5581, 0.5191], ["S", "1a", 0.5328, 0.4617, 0.9965], ["S", "1a", 0.5635, 0.0957, 0.945], ["S", "1a", 0.5915, 0.135, 0.6277], ["S", "1a", 0.7618, 0.3159, 0.4335], ["S", "1a", 0.7622, 0.7147, 0.7711], ["S", "1a", 0.7633, 0.6619, 0.3702], ["S", "1a", 0.809, 0.8924, 0.1868]], "relaxed_in": "r²SCAN", "starting_structure": "a guess, made by putting other elements into a known structure and scaling its cell"}, "ground_state": {"method": "r²SCAN", "program": "our DFT code", "energy_above_hull_meV_per_atom": 28, "magnetic_order": "ferrimagnetic"}, "notes_on_the_results": {"notes": ["The remaining notes are on the crystal's structure and ground state.", "The crystal's relaxation began in space group P6_3 with 24 atoms in the primitive cell, and didn't keep that symmetry.", "Its opposed Cr moments are equal, as in an antiferromagnet, and it counts as ferrimagnetic only because no symmetry relates their sites.", "Against the structure on which the magnetic orders were first compared, the lowest one's relaxation strains the crystal by up to 1.0% and shifts atoms by up to 0.25 Å.", "Without a U, the gap in r²SCAN of a compound with moments on an open d shell can be several times too narrow."]}, "run_times": {"this_property": ["Our DFT code, r²SCAN single point with Bader charges (48 atoms, 144 k-points, spin-polarised): 13 min on 32 vCPUs (AMD EPYC)."]}}